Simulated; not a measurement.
{"formula": "AlSnO(BO3)", "space_group": "Pnma", "property": "elastic stiffness", "method": {"name": "r²SCAN, from the stresses under strains of about 1% with the atoms relaxed, at 0 K", "program": "dft", "known_error": "In our tests of r²SCAN on semiconductors and insulators without moments, the bulk modulus was typically 6% from the measured one (167 crystals), and the shear modulus 4%, mostly too high (57)."}, "notes": ["The constants are the independent ones, in Voigt's notation, with x along a and y in the plane of a and b.", "The first three moduli are a polycrystal's, as Hill's means of Reuss's and Voigt's bounds, and they give the sound speeds and the Debye temperature. The hydrostatic bulk modulus is a single crystal's, in the limit of zero pressure. The minimum conductivity is Cahill's estimate of what vibrations alone would carry in the same solid fully disordered, at high temperature, and isn't the crystal's.", "An elastically stable crystal can still have unstable vibrations.", "The values leave out spin–orbit coupling.", "The remaining notes are on the crystal's structure and ground state.", "The gap in r²SCAN is typically 20 to 30% too narrow, by our tests."], "values": {"bulk_modulus_GPa": 99.2, "shear_modulus_GPa": 67.7, "young_modulus_GPa": 165, "poisson_ratio": 0.22, "elastically_stable": true, "elastic_constants_GPa": {"C11": 120, "C12": 49.4, "C13": 76.5, "C22": 269, "C23": 72.6, "C33": 144, "C44": 95.0, "C55": 91.6, "C66": 80.3}, "density_g_per_cm3": 4.6, "hydrostatic_bulk_modulus_GPa": 95.0, "bulk_modulus_bounds_GPa": [95.0, 103], "shear_modulus_bounds_GPa": [59.7, 75.7], "universal_anisotropy_index": 1.4, "bulk_over_shear_modulus": 1.46, "young_moduli_along_x_y_z_GPa": [78.6, 231, 88.2], "linear_compressibilities_along_x_y_z_per_TPa": [5.66, 1.87, 3.0], "longitudinal_sound_speed_km_per_s": 6.42, "transverse_sound_speed_km_per_s": 3.84, "mean_sound_speed_km_per_s": 4.25, "debye_temperature_K": 562, "minimum_lattice_thermal_conductivity_W_per_m_K": 1.6}, "structure": {"cell": {"a": 7.226, "b": 5.69, "c": 7.746}, "sites": [["Al", "4a", 0, 0, 0], ["Sn", "4c", 0.0933, 0.25, 0.3618], ["B", "4c", 0.2743, 0.25, 0.7646], ["O", "4c", 0.1572, 0.25, 0.9034], ["O", "4c", 0.4009, 0.25, 0.3808], ["O", "8d", 0.1637, 0.5419, 0.1928]], "relaxed_in": "r²SCAN", "starting_structure": "a guess, made by putting other elements into another crystal's structure, and relaxing or resizing it with learned potentials"}, "ground_state": {"method": "r²SCAN", "program": "dft", "energy_above_hull_meV_per_atom": 0, "magnetic_order": "none"}, "run_times": {"this_property": ["r²SCAN relaxation in a fixed cell for the elastic constants, 7 runs (28 atoms, 72 k-points): from 12 s (1 step) to 35 s (6 steps) on 16 vCPUs (AMD EPYC), summing to 3.0 min."]}}